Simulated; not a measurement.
{"property": "nucleation of a metal on a surface: a small cluster, flat against heaped", "metal": "Bi", "atoms": 4, "substrate": "bare MgO(100)", "series": ["Bi clusters on bare MgO(100), by the number of atoms", "Clusters of 4 atoms on bare MgO(100), by the metal", "Clusters of 4 Bi atoms, by the substrate"], "slab": "The slab was cut from the bulk crystal, with 3 planes, of which the lowest is held. Its back is bare and relaxed. Its cell has 96 atoms.", "method": "Plane-wave PAW DFT, with a dipole correction, a 2×2 k-mesh shifted off Γ and 0.03 eV of Gaussian smearing, from which the energies are extrapolated to none. r²SCAN+rVV10 (cutoff 570 eV) chose the structures. PBEsol (510 eV) and rev-vdW-DF2 (510 eV) relaxed those again wherever they give a value, with no wider search. All are on r²SCAN+rVV10's lattice. HSE06+D3(BJ) (510 eV) gives single points on r²SCAN+rVV10's structures. In the DFT code each final energy had a search for lower electronic states with collinear spins, which doesn't try every magnetic order. There is no spin–orbit, zero-point or thermal term, and no vibrations were calculated. The free atom is in each method's lowest state, which needn't be the real atom's.", "search": "The learned potentials PET-MAD-S v1.6.0 and PET-OMat-S v1.0.0 (with D3) and a third one relaxed 450 random, grown and altered starts, and any that split or came within 4.3 Å of its periodic image was dropped. r²SCAN+rVV10 at 450 eV on a 1×1 k-mesh shifted off Γ began to relax 16 of their low structures, and went on with 8, of which 4 had the full settings. A potential also chose some of the relaxations' steps, but every structure here ends on DFT's own forces (at most 0.06 eV/Å, or 0.08 in the other relaxed methods).", "definitions": "A cluster is heaped if an atom sits on top of others, or stands over 1.2 Å above one and clearly further from the slab, so an upright one counts. Any other is called flat, and can be tilted, puckered or even three-dimensional. Either may be a saddle. One under which a bond of the slab has parted counts apart, as reacted. Reactions, alloying and defects weren't searched for. But for their difference, the energies are of the lower of flat and heaped, and a positive binding is a gain.", "known_errors": "This method missed our own marks against measurements. In r²SCAN+rVV10, dimers' binding on metals had a median error of 47% (0.09 eV; always guessing the measured median gives 34%), too strong in 6 of 14, with the right sign in 10 of 11 changes over 0.1 eV. Lone atoms' binding, nearly all on metals, had a median error of 26% (0.53 eV; always guessing the measured median gives 15%), too strong in 21 of 26, with the right sign in 48 of 62 changes over 0.1 eV. Whether the flat cluster of six is the lower gave the observed wetting in 50 of 59 pairs, and wrongly said 'wets' in 9 and 'does not wet' in 0, while guessing that metals alone are wetted gets 50. No nitride, silica or passivated face was among these. A search of twice the effort from another seed, on 25 random pairs of this sort, ended over 0.1 eV lower for 8 of 129 structures and as much higher for 1 (by at most 1.2 eV, or 11% of that one's binding against free atoms). It found 6 forms that the first hadn't, and missed 3. With a denser mesh (and a metal one layer thicker) or a wider sheet, the binding per atom of 12 clusters of four against free atoms moved by at most 0.09 eV (2%). Heaped less flat moved by at most 0.11 eV (10% of its mean size), but for one case whose new search missed the lowest heap, by 2.0 eV.", "energies_eV": {"heaped less flat, for the whole cluster (positive if flat is lower)": {"r²SCAN+rVV10": -1.37, "PBEsol": -1.7, "rev-vdW-DF2": -1.54, "HSE06+D3(BJ)": -1.35}, "binding per atom, against lone adatoms": {"r²SCAN+rVV10": 1.76, "PBEsol": 1.97, "rev-vdW-DF2": 1.88, "HSE06+D3(BJ)": 1.73}, "binding of the last atom, against a lone adatom": {"r²SCAN+rVV10": 2.76, "PBEsol": 3.13, "rev-vdW-DF2": 2.96}, "binding per atom, against free atoms": {"r²SCAN+rVV10": 2.16, "PBEsol": 2.51, "rev-vdW-DF2": 2.4, "HSE06+D3(BJ)": 2.42}, "binding against two clusters, of 2 and 2 atoms": {"r²SCAN+rVV10": 2.84, "PBEsol": 2.94, "rev-vdW-DF2": 2.64, "HSE06+D3(BJ)": 2.82}}, "agreement_on_the_sign": {"heaped less flat, for the whole cluster (positive if flat is lower)": "all 4 methods agree", "binding per atom, against lone adatoms": "all 4 methods agree"}, "structures_in_r²SCAN+rVV10": {"surface_cell_ang": [[11.87, 0.0], [0.0, 11.87]], "flat": {"shape": "planar", "raised_atoms": 0, "distances_between_neighbours_ang": [2.95, 2.95, 2.96, 2.96], "each_atom's_nearest_in_the_slab_ang": ["O 3.15", "O 3.16", "O 3.16", "O 3.17"], "heights_over_the_clean_slab's_highest_atom_but_H_ang": [3.14, 3.15, 3.16, 3.16], "largest_move_of_a_slab_atom_but_H_ang": 0.02, "bader_charge_e": -0.11, "atoms'_Hirshfeld_moments_muB": [0.6, -0.6, -0.6, 0.6], "moment_of_the_cell_muB": 0.0, "highest_filled_and_lowest_empty_level_on_the_mesh_from_the_vacuum_eV": [-4.65, -3.45], "binding_within_the_cluster_lifted_off_and_frozen_eV": 6.15, "binding_of_that_frozen_cluster_to_the_slab_eV": 1.13, "distance_to_its_periodic_image_ang": 8.9, "atoms_from_its_middle_ang": ["Bi 1.48 1.48 -0.01", "Bi -1.48 1.48 0.00", "Bi 1.48 -1.48 0.00", "Bi -1.48 -1.48 0.01"], "nearest_slab_atoms_ang": ["O 1.47 1.47 -3.16", "O -1.50 1.47 -3.16", "O 1.47 -1.50 -3.16", "O -1.50 -1.50 -3.16"]}, "heaped": {"shape": "three-dimensional", "raised_atoms": 1, "distances_between_neighbours_ang": [2.97, 2.97, 2.99, 2.99, 3.0, 3.0], "each_atom's_nearest_in_the_slab_ang": ["O 3.36", "O 3.37", "O 3.27", "Mg 5.84"], "heights_over_the_clean_slab's_highest_atom_but_H_ang": [3.28, 3.28, 3.22, 5.71], "largest_move_of_a_slab_atom_but_H_ang": 0.03, "bader_charge_e": -0.03, "atoms'_Hirshfeld_moments_muB": [0.0, 0.0, 0.0, 0.0], "moment_of_the_cell_muB": 0.0, "highest_filled_and_lowest_empty_level_on_the_mesh_from_the_vacuum_eV": [-5.11, -2.1], "binding_within_the_cluster_lifted_off_and_frozen_eV": 7.83, "binding_of_that_frozen_cluster_to_the_slab_eV": 0.82, "distance_to_its_periodic_image_ang": 9.0, "atoms_from_its_middle_ang": ["Bi -1.67 -0.45 -0.59", "Bi 1.20 -1.23 -0.60", "Bi 0.46 1.65 -0.65", "Bi 0.02 0.03 1.84"], "nearest_slab_atoms_ang": ["O 0.67 2.15 -3.87", "O -2.31 -0.82 -3.87", "O 0.67 -0.82 -3.90", "Mg -0.82 0.67 -3.90", "Mg 2.15 -2.31 -3.93"]}}, "states_in_HSE06+D3(BJ)": {"flat": {"moment_of_the_cell_muB": 0.0, "highest_filled_and_lowest_empty_level_on_the_mesh_from_the_vacuum_eV": [-4.78, -3.31]}, "heaped": {"moment_of_the_cell_muB": 0.0, "highest_filled_and_lowest_empty_level_on_the_mesh_from_the_vacuum_eV": [-5.31, -1.92]}, "clean slab": {"band_edges_from_the_vacuum_on_a_2x2_mesh_through_Gamma_eV": [-6.11, -1.22]}, "D3's_part_of_heaped_less_flat_which_can_jump_with_coordination_eV": 0.4}, "lone_adatom": {"binding_against_the_free_atom_eV": {"r²SCAN+rVV10": 0.41, "PBEsol": 0.54, "rev-vdW-DF2": 0.53, "HSE06+D3(BJ)": 0.69}, "in_r²SCAN+rVV10": {"each_atom's_nearest_in_the_slab_ang": ["O 2.29"], "heights_over_the_clean_slab's_highest_atom_but_H_ang": [2.38], "largest_move_of_a_slab_atom_but_H_ang": 0.1, "bader_charge_e": -0.18, "atoms'_Hirshfeld_moments_muB": [0.8], "moment_of_the_cell_muB": 1.0, "highest_filled_and_lowest_empty_level_on_the_mesh_from_the_vacuum_eV": [-3.82, -3.15]}}, "free_atom's_unpaired_electrons": {"r²SCAN+rVV10": 3.0, "PBEsol": 3.0, "rev-vdW-DF2": 3.0, "HSE06+D3(BJ)": 3.0}, "clean_slab_in_r²SCAN+rVV10": {"band_edges_from_the_vacuum_on_a_2x2_mesh_through_Gamma_eV": [-5.46, -1.36]}, "other_runs": "Those of the lone adatom, the clean slab and the other references are in this pair's record of two atoms, and each smaller cluster's in its own.", "run_times": ["relaxations with a learned potential, and not DFT, 5 runs (100 atoms): 2 to 18 s each on one shared H100.", "search for a cluster's structures on the learned potential PET-MAD-S v1.6.0 (100 atoms): 484 s on 8 vCPUs (AMD EPYC).", "search for a cluster's structures on the learned potential PET-OMat-S v1.0.0 (100 atoms): 318 s on 8 vCPUs (AMD EPYC).", "r²SCAN+rVV10 points of a first look at a cluster, in the DFT code, 7 runs (100 atoms): 103 to 269 s each on 8 vCPUs (AMD EPYC, AMD EPYC 9755, Intel Xeon).", "r²SCAN+rVV10 points of a first look at a cluster (first steps chosen on PET-MAD-S v1.6.0, corrected to them), in the DFT code, 5 runs (100 atoms): 96 to 351 s each on 8 vCPUs (AMD EPYC, AMD EPYC 9755).", "r²SCAN+rVV10 points of a first look at a cluster (first steps chosen on PET-OMat-S v1.0.0, corrected to them), in the DFT code, 4 runs (100 atoms): 106 to 210 s each on 8 vCPUs (AMD EPYC, AMD EPYC 9755).", "r²SCAN+rVV10 points that relax a cluster, in the DFT code, 2 runs (100 atoms): 30 to 133 s each on 8 vCPUs (AMD EPYC).", "r²SCAN+rVV10 points that relax a cluster (first steps chosen on PET-MAD-S v1.6.0, corrected to them), in the DFT code (100 atoms): 172 s on 8 vCPUs (Intel Xeon).", "r²SCAN+rVV10 points that relax a cluster (first steps chosen on PET-OMat-S v1.0.0, corrected to them), in the DFT code, 2 runs (100 atoms): 53 to 54 s each on 8 vCPUs (AMD EPYC).", "r²SCAN+rVV10 points that relax a cluster, with the search for lower states (first steps chosen on PET-OMat-S v1.0.0, corrected to them), in the DFT code, 2 runs (100 atoms): 199 to 934 s each on 16 vCPUs (AMD EPYC, Intel Xeon).", "r²SCAN+rVV10 points that relax a cluster, with the search for lower states (first steps chosen on PET-MAD-S v1.6.0, corrected to them), in the DFT code, 2 runs (100 atoms): 999 to 1,069 s each on 16 vCPUs (AMD EPYC, Intel Xeon).", "PBEsol points that relax a cluster, with the search for lower states (first steps chosen on PET-MAD-S v1.6.0, corrected to them), in the DFT code (100 atoms): 301 s on 16 vCPUs (AMD EPYC).", "rev-vdW-DF2 points that relax a cluster, with the search for lower states (first steps chosen on PET-MAD-S v1.6.0, corrected to them), in the DFT code (100 atoms): 246 s on 16 vCPUs (AMD EPYC).", "HSE06+D3(BJ) single point of a cluster on its slab, with the search for lower states, in the DFT code, 2 runs (100 atoms): 47 to 66 s each on one H100.", "r²SCAN+rVV10 single points of a cluster lifted off its slab, with the search for lower states, in the DFT code, 2 runs (4 atoms): 188 to 315 s each on 8 vCPUs (Intel Xeon).", "PBEsol points that relax a cluster, with the search for lower states (first steps chosen on PET-OMat-S v1.0.0, corrected to them), in the DFT code (100 atoms): 125 s on 16 vCPUs (AMD EPYC).", "rev-vdW-DF2 points that relax a cluster, with the search for lower states (first steps chosen on PET-OMat-S v1.0.0, corrected to them), in the DFT code (100 atoms): 93 s on 16 vCPUs (AMD EPYC)."]}